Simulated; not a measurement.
{"material": "P-3m1 HfSe₂(0001) on R3m MoS₂(0001)", "family": "junctions of semiconductors and insulators", "design": {"substrate": "MoS2 R3m", "film": "HfSe2", "fit": 1}, "method": "One abrupt interface between two stoichiometric slabs in vacuum, at 0 K, with the film strained to the substrate. Indices are on the axes of each space group's standard setting. Each crystal was relaxed beforehand in r²SCAN+rVV10 in VASP. The learned potential PET-MAD ranked its faces and endings, and with D3 chose the arrangement, and but for magnetic metals and some other magnets set the film's thinning and inner displacements and each slab's far face, which DFT holds as they are. r²SCAN+rVV10 in our DFT code (PAW, 480 eV, dipole correction) relaxed up to 6 Å on each side of the interface, and the same atoms of each slab alone, for up to three pairs of endings. The values are those of the pair with the highest work of separation less the cost of its two cuts, which is the potential's less what the bare slabs gain in DFT. Band edges are those of the unstrained bulk crystals in HSE06, plus any spin–orbit shift from r²SCAN in VASP, lined up by the atoms' potentials in each slab's middle, and followed to the interface along any field there.", "check_against_measurements": {"summary": "The valence offsets were compared with published measurements on 103 pairs, whatever face was measured, and the conduction offsets on 40, many of them derived from measured gaps. They were 0.91 and 0.93 eV off (root mean square). Half of the valence offsets were within 0.38 eV, but 19 missed by over 1 eV, and the worst by 3.9 eV. Sorted afterwards, those with a face that is said to be made neutral by a partly filled plane, or with a warning of a field, did no better than predicting no change, and those with a gap of over 6 eV were about 1.2 eV off. The work and the dipole are unchecked. About a fifth of the library was added after this comparison: most of its magnets, ordered alloys and semimetals, every crystal of over 24 atoms, and those with Pr, Nd or a noble gas.", "properties": {"valence offset": {"bar": "missed, with a mean error in a change of 0.92 eV, against a bar of 0.35 and 1.76 for predicting no change", "least_change_taken_as_resolved": "0.95 eV"}, "conduction offset": {"bar": "missed, with a mean error in a change of 0.70 eV, against a bar of 0.35 and 1.42 for predicting no change", "least_change_taken_as_resolved": "0.95 eV"}}}, "known_limit": "Our DFT code often warns that a k-mesh, which is shifted off Γ, lacks the crystal's symmetry. For 107 bulk crystals with that warning, the HSE06 gaps were within 0.1 eV of VASP's. Its effect on the slabs is untested.", "warnings": ["Nothing tests how far the two crystals would react in time, or whether this interface could be grown. Other faces, endings or oxygen contents can give very different values."], "substrate": {"formula": "MoS2", "space_group": "R3m", "lattice_lengths_A": [3.178, 3.178, 18.608], "face": "(0001)", "cells_in_the_ending": 1, "outer_planes_before_relaxing": "S, Mo at 1.6 Å", "on_the_relaxed_bare_face": "each element's outermost atom lies at a depth of 0.0 Å for S and 1.6 Å for Mo", "hse06_gap_eV": 1.41, "r2scan_rvv10_gap_without_spin_orbit_coupling_eV": 1.02, "spin_orbit_coupling_included": true, "bare_ionisation_energy_eV": 5.74, "bare_electron_affinity_eV": 4.33}, "film": {"formula": "HfSe2", "space_group": "P-3m1", "lattice_lengths_A": [3.755, 3.755, 6.19], "face": "(0001)", "cells_in_the_ending": 1, "outer_planes_before_relaxing": "Se, Hf at 1.6 Å", "on_the_relaxed_bare_face": "each element's outermost atom lies at a depth of 0.0 Å for Se and 1.6 Å for Hf", "note": "The lattice lengths are the unstrained crystal's, and the bare levels the strained film's.", "hse06_gap_eV": 1.0, "r2scan_rvv10_gap_without_spin_orbit_coupling_eV": 0.78, "spin_orbit_coupling_included": true, "bare_ionisation_energy_eV": 5.75, "bare_electron_affinity_eV": 4.75}, "fit": "3 cells of HfSe₂(0001) on 4 of MoS₂(0001), with [01-10] along [1-210], in 35.0 Å² and 84 atoms; the film is strained by −2.3% and −2.3% in the plane and +1.9% along its normal", "values": {"valence_offset_eV": -0.02, "conduction_offset_eV": -0.43, "work_of_separation_J_per_m2": 0.3, "shortest_distance_across_A": 3.45, "interface_dipole_eV": 0.0, "alignment": "between types I and II, as the two valence edges are nearly level"}, "standard_errors": {}, "definitions": {"valence_offset_eV": "The film's valence edge less the substrate's.", "conduction_offset_eV": "The film's conduction edge less the substrate's.", "work_of_separation_J_per_m2": "The energy to part the interface into two relaxed slabs, with the film still strained.", "shortest_distance_across_A": "The shortest distance between an atom of the substrate and one of the film.", "interface_dipole_eV": "How far joining raises the film's levels against the substrate's, from where a common vacuum level puts them."}, "search": ["the learned potential PET-MAD, with D3's dispersion, relaxed 32 placings, and has a work of separation of 0.32 J/m² for this one", "MoS₂ ends, before relaxing and in one cell of its face, in S, Mo at 1.6 Å", "HfSe₂ ends, before relaxing and in one cell of its face, in Se, Hf at 1.6 Å"], "other_endings": [], "bonding": "shortest distance across 3.45 Å (Se–S, the film's atom first); contacts within 1.17 times their covalent radii and 0.7 Å of both atoms' shortest: none", "structure": {"cell_A": [[6.355, 0.0, 0.0], [-3.178, 5.504, 0.0], [0.0, 0.0, 60.48]], "symbols": "S Mo S S Mo S S Mo S S Mo S S Mo S S Mo S S Mo S S Mo S S Mo S S Mo S S Mo S S Mo S S Mo S S Mo S S Mo S S Mo S Se Hf Se Se Hf Se Se Hf Se Se Hf Se Se Hf Se Se Hf Se Se Hf Se Se Hf Se Se Hf Se Se Hf Se Se Hf Se Se Hf Se", "substrate_atoms": 48, "positions_from_the_learned_potential_A": [[1.59, 0.93, 6.69], [1.59, 2.76, 8.24], [1.59, 0.93, 9.8], [-0.0, 0.0, 12.83], [-0.0, 1.83, 14.39], [0.0, 0.0, 15.94], [-0.0, 1.83, 19.03], [1.59, 0.92, 20.59], [0.0, 1.83, 22.14], [1.59, 0.91, 25.16], [1.59, 2.74, 26.72], [1.6, 0.91, 28.27], [-0.0, 3.68, 6.69], [3.18, 0.01, 8.24], [-0.0, 3.68, 9.8], [4.77, 2.75, 12.83], [-1.59, 4.59, 14.39], [-1.59, 2.75, 15.94], [-1.59, 4.59, 19.03], [-0.0, 3.67, 20.59], [-1.59, 4.59, 22.14], [0.0, 3.66, 25.16], [0.0, 5.49, 26.72], [-0.0, 3.66, 28.27], [4.76, 0.93, 6.69], [-1.59, 2.76, 8.24], [4.76, 0.93, 9.8], [3.18, 0.0, 12.83], [3.18, 1.83, 14.39], [3.18, 0.0, 15.94], [3.18, 1.83, 19.03], [4.77, 0.92, 20.59], [3.18, 1.83, 22.14], [4.77, 0.9, 25.16], [4.77, 2.74, 26.72], [4.78, 0.9, 28.26], [3.18, 3.68, 6.69], [-0.0, 0.01, 8.24], [3.18, 3.68, 9.8], [1.59, 2.75, 12.83], [1.59, 4.59, 14.39], [1.59, 2.75, 15.94], [1.59, 4.59, 19.03], [3.18, 3.67, 20.59], [1.59, 4.59, 22.14], [3.18, 3.66, 25.16], [3.19, 5.49, 26.72], [3.18, 3.65, 28.28], [0.07, 1.52, 53.79], [2.19, 1.52, 52.2], [-2.05, 5.19, 50.61], [0.08, 1.52, 47.44], [2.2, 1.52, 45.85], [-2.04, 5.19, 44.26], [0.08, 1.52, 41.13], [2.2, 1.52, 39.54], [-2.04, 5.19, 37.94], [0.08, 1.53, 34.79], [2.2, 1.52, 33.2], [-2.04, 5.19, 31.61], [3.25, 3.36, 53.79], [-0.98, 3.35, 52.2], [4.31, 1.52, 50.61], [3.26, 3.35, 47.44], [-0.98, 3.35, 45.85], [4.31, 1.52, 44.26], [3.26, 3.35, 41.13], [-0.98, 3.35, 39.54], [4.31, 1.52, 37.94], [3.25, 3.36, 34.79], [-0.98, 3.36, 33.2], [4.31, 1.53, 31.62], [0.07, 5.19, 53.79], [2.19, 5.19, 52.2], [1.13, 3.36, 50.61], [0.08, 5.19, 47.44], [2.2, 5.19, 45.85], [1.14, 3.35, 44.26], [0.08, 5.19, 41.13], [2.2, 5.19, 39.54], [1.14, 3.35, 37.94], [0.08, 5.19, 34.79], [2.2, 5.19, 33.19], [1.14, 3.36, 31.61]], "relaxed_positions_A": [[1.59, 0.93, 6.69], [1.59, 2.76, 8.24], [1.59, 0.93, 9.8], [0.0, 0.0, 12.83], [0.0, 1.83, 14.39], [0.0, 0.0, 15.94], [0.0, 1.83, 19.03], [1.59, 0.92, 20.59], [0.0, 1.83, 22.14], [1.59, 0.91, 25.18], [1.59, 2.75, 26.73], [1.59, 0.91, 28.28], [-0.0, 3.68, 6.69], [3.18, 0.01, 8.24], [-0.0, 3.68, 9.8], [4.77, 2.75, 12.83], [-1.59, 4.59, 14.39], [-1.59, 2.75, 15.94], [-1.59, 4.59, 19.03], [0.0, 3.67, 20.59], [-1.59, 4.59, 22.14], [0.0, 3.66, 25.18], [0.0, 5.49, 26.73], [-0.0, 3.66, 28.28], [4.76, 0.93, 6.69], [-1.59, 2.76, 8.24], [4.76, 0.93, 9.8], [3.18, 0.0, 12.83], [3.18, 1.83, 14.39], [3.18, 0.0, 15.94], [3.18, 1.83, 19.03], [4.77, 0.92, 20.59], [3.18, 1.83, 22.14], [4.77, 0.91, 25.18], [4.77, 2.74, 26.73], [4.78, 0.9, 28.28], [3.18, 3.68, 6.69], [-0.0, 0.01, 8.24], [3.18, 3.68, 9.8], [1.59, 2.75, 12.83], [1.59, 4.59, 14.39], [1.59, 2.75, 15.94], [1.59, 4.59, 19.03], [3.18, 3.67, 20.59], [1.59, 4.59, 22.14], [3.18, 3.66, 25.18], [3.19, 5.49, 26.73], [3.18, 3.66, 28.29], [0.08, 1.53, 53.71], [2.2, 1.52, 52.12], [-2.04, 5.19, 50.53], [0.08, 1.52, 47.36], [2.2, 1.52, 45.76], [-2.04, 5.19, 44.17], [0.08, 1.52, 41.05], [2.2, 1.52, 39.45], [-2.04, 5.19, 37.86], [0.08, 1.52, 34.81], [2.2, 1.52, 33.23], [-2.04, 5.19, 31.62], [3.25, 3.36, 53.71], [-0.98, 3.35, 52.12], [4.31, 1.53, 50.53], [3.26, 3.36, 47.36], [-0.98, 3.36, 45.76], [4.32, 1.52, 44.17], [3.26, 3.36, 41.05], [-0.98, 3.36, 39.45], [4.32, 1.52, 37.86], [3.25, 3.36, 34.81], [-0.98, 3.36, 33.22], [4.31, 1.53, 31.63], [0.08, 5.2, 53.71], [2.2, 5.19, 52.12], [1.13, 3.36, 50.53], [0.08, 5.19, 47.36], [2.2, 5.19, 45.76], [1.14, 3.36, 44.17], [0.08, 5.19, 41.05], [2.2, 5.19, 39.45], [1.14, 3.36, 37.86], [0.08, 5.19, 34.81], [2.2, 5.19, 33.22], [1.14, 3.35, 31.63]], "largest_force_eV_per_A": 0.017}, "run_times": ["structure search with the learned potential PET-MAD and D3 (84 atoms): 112 s on 16 vCPUs (AMD EPYC).", "r²SCAN+rVV10 potentials and edges of a bulk crystal in our DFT code, 2 runs (3 atoms): 3 to 9 s each on 16 vCPUs (AMD EPYC).", "HSE06 band edges of a bulk crystal in our DFT code, 2 runs (3 atoms): 6 to 17 s each on 16 vCPUs (AMD EPYC).", "r²SCAN+rVV10 relaxation of a slab in our DFT code, 3 runs (36 to 84 atoms): 25 to 230 s each on 16 vCPUs (AMD EPYC).", "r²SCAN+rVV10 single point of a slab in our DFT code, 3 runs (36 to 84 atoms): 17 to 124 s each on 16 vCPUs (AMD EPYC, Intel Xeon)."]}